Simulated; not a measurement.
{"material": "amorphous Ge₃₆Sb₁₈Se₂₅.₃Te₂₀.₇", "family": "chalcogenide glasses", "design": {"Ge": 36, "As": 0, "Sb": 18, "Si": 0, "Ga": 0, "chalcogens": {"Se": 55, "Te": 45}}, "nominal_atomic_percent": {"Ge": 36, "Sb": 18, "Se": 25.3, "Te": 20.7}, "method": "One small cell of this glass, which a learned potential quenched from the melt. r²SCAN-D3 in the DFT code relaxed the atoms without spin, in a cell whose volume the potential had set, and HSE06 was run on the result. A gap lies between a cell's highest filled and lowest empty levels at Γ. The gap without tail states leaves about four orbitals per hundred atoms out of each band. The formation energy is from the elements' crystals, with no correction. The quench is many orders of magnitude faster than any real melt's, and the glass has no hydrogen or pores, so a deposited film may be denser or lighter. This composition may crystallise or unmix when it is really melted. In tests r²SCAN-D3 lowered the potential's resting cells by 20 to 75 meV/atom, so the potential's structures are approximate.", "check_against_measurements": "None of these values has been checked against measurements.", "atoms_in_the_cell": {"Ge": 28, "Sb": 14, "Se": 20, "Te": 16}, "shows_crystalline_order": false, "formation_energy_ev_per_atom": -0.038, "r2scan_gap_ev": 0.482, "r2scan_gap_without_tail_states_ev": 1.102, "hse06_gap_ev": 0.724, "hse06_gap_without_tail_states_ev": 1.414, "relaxation": {"converged": true, "steps": 32, "energy_change_ev": -3.639, "largest_force_left_ev_per_angstrom": 0.024}, "structure_from_the_learned_potential": {"cubic_cell_side_angstrom": 13.285, "positions_angstrom": {"Ge": [[9.756, 0.449, 13.144], [1.381, 10.141, 9.615], [1.475, 10.79, 5.138], [6.522, 3.146, 9.526], [3.907, 4.042, 1.796], [1.746, 7.607, 11.894], [1.283, 4.583, 4.531], [11.394, 1.672, 11.667], [5.5, 9.73, 9.568], [13.044, 10.833, 12.963], [8.115, 2.412, 6.347], [7.504, 10.56, 8.387], [4.134, 1.635, 2.375], [12.065, 5.424, 10.843], [1.779, 0.165, 11.163], [4.25, 6.94, 12.282], [8.17, 6.655, 8.122], [10.044, 4.993, 7.631], [3.778, 10.699, 6.188], [5.798, 8.662, 13.194], [4.548, 7.426, 9.877], [4.689, 5.436, 3.679], [1.641, 8.615, 3.924], [3.973, 7.802, 3.993], [11.069, 12.483, 7.945], [0.927, 12.827, 3.785], [11.641, 7.773, 3.237], [6.751, 12.624, 7.117]], "Sb": [[7.667, 3.211, 1.746], [12.834, 10.475, 7.084], [12.855, 2.66, 6.005], [9.989, 3.996, 11.761], [5.417, 4.611, 12.932], [7.826, 8.425, 3.065], [6.402, 12.581, 0.92], [11.962, 1.645, 8.851], [2.357, 3.935, 9.501], [9.606, 11.294, 9.894], [10.797, 8.722, 9.276], [9.002, 11.104, 2.881], [12.145, 2.973, 2.143], [0.378, 1.851, 13.108]], "Se": [[12.199, 0.453, 4.76], [4.491, 8.402, 6.258], [9.898, 1.41, 2.123], [9.286, 2.896, 8.641], [7.486, 1.014, 12.501], [2.186, 10.064, 12.05], [5.875, 1.711, 7.5], [6.063, 10.58, 11.777], [1.437, 1.453, 9.003], [2.172, 7.573, 9.301], [3.464, 4.654, 5.579], [8.763, 7.348, 10.322], [12.911, 12.184, 10.781], [0.343, 12.831, 1.325], [0.884, 4.504, 11.651], [6.456, 1.258, 3.059], [5.564, 11.911, 5.144], [12.259, 5.533, 8.464], [1.593, 4.68, 2.08], [3.89, 13.245, 0.714]], "Te": [[9.979, 11.097, 0.2], [10.595, 4.157, 5.155], [5.183, 9.55, 2.38], [7.255, 5.016, 4.026], [0.11, 6.994, 5.331], [0.46, 8.404, 1.621], [8.126, 7.584, 0.397], [2.705, 1.292, 4.513], [4.221, 2.649, 11.246], [9.16, 13.129, 6.055], [3.65, 11.519, 8.758], [8.431, 8.837, 6.628], [5.7, 5.559, 8.298], [11.398, 10.332, 4.177], [10.733, 5.107, 0.997], [12.107, 7.973, 11.73]]}}, "structure_relaxed_by_dft": {"cubic_cell_side_angstrom": 13.285, "positions_angstrom": {"Ge": [[9.568, 0.531, 0.038], [1.498, 9.885, 9.856], [1.144, 10.757, 5.113], [6.5, 3.377, 9.528], [3.78, 4.125, 1.601], [1.693, 7.351, 12.04], [1.07, 4.491, 4.093], [11.321, 1.473, 11.843], [6.45, 8.949, 9.97], [13.108, 10.551, 12.93], [8.311, 2.536, 6.465], [7.515, 10.377, 8.265], [3.972, 1.768, 2.272], [12.386, 5.259, 10.705], [2.39, 0.038, 10.085], [4.236, 6.792, 12.519], [7.919, 6.221, 8.12], [10.37, 5.275, 7.806], [3.525, 10.725, 6.091], [5.938, 8.34, 0.155], [4.669, 7.276, 10.148], [4.631, 5.43, 3.539], [1.578, 8.85, 3.516], [3.865, 7.827, 3.717], [10.63, 12.615, 8.183], [0.879, 12.822, 3.724], [11.365, 8.111, 3.519], [6.452, 12.611, 7.559]], "Sb": [[8.312, 4.542, 1.449], [12.902, 11.144, 7.842], [12.78, 2.678, 6.286], [10.242, 3.986, 11.79], [5.445, 4.479, 12.879], [8.296, 8.424, 3.306], [6.288, 12.922, 1.081], [11.846, 1.6, 8.909], [2.297, 4.017, 9.228], [9.621, 10.873, 9.939], [11.152, 8.871, 8.576], [9.017, 11.309, 3.147], [11.894, 2.591, 2.592], [0.094, 1.556, 0.316]], "Se": [[12.184, 0.545, 4.813], [4.008, 8.33, 6.063], [9.466, 1.644, 2.252], [9.588, 3.054, 8.737], [7.368, 0.934, 12.38], [2.227, 9.921, 12.323], [6.035, 2.337, 7.351], [6.247, 10.217, 12.016], [2.152, 1.583, 8.175], [2.337, 7.479, 9.507], [3.271, 4.686, 5.326], [8.145, 7.228, 10.363], [0.035, 12.402, 10.238], [13.12, 12.453, 1.498], [1.094, 4.21, 11.573], [6.271, 1.573, 2.852], [5.468, 11.934, 5.378], [12.895, 5.084, 8.375], [1.567, 4.967, 1.641], [3.722, 0.015, 0.686]], "Te": [[9.693, 11.168, 0.418], [10.787, 4.553, 5.248], [5.535, 9.498, 2.549], [7.256, 5.145, 4.09], [0.166, 7.193, 5.007], [13.208, 8.442, 1.492], [8.455, 7.469, 0.525], [2.374, 1.587, 4.278], [4.248, 2.652, 11.095], [8.865, 13.015, 6.265], [3.669, 11.155, 8.78], [8.168, 8.417, 6.616], [5.217, 5.479, 8.324], [11.37, 10.542, 4.566], [11.2, 5.04, 1.094], [12.08, 7.926, 11.15]]}}, "run_times": ["a learned potential's quench at 0.5 K/ps in LAMMPS, 4 melts to a run, 4 runs (399 to 400 atoms): 5,667 to 7,605 s each on 4 vCPUs (AMD EPYC).", "a learned potential's quench of 6 small cells in LAMMPS (78 atoms): 212 s on 4 vCPUs (AMD EPYC).", "r²SCAN-D3 relaxation, 6 runs (77 to 80 atoms): 72 to 411 s each on 16 vCPUs (AMD EPYC, Intel Xeon).", "r²SCAN-D3 single point, 6 runs (77 to 80 atoms): 8 to 24 s each on 16 vCPUs (AMD EPYC, Intel Xeon).", "HSE06 single point, 6 runs (77 to 80 atoms): 36 to 63 s each on 16 vCPUs (AMD EPYC, Intel Xeon)."]}